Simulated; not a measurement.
{"reaction": "GeH3Cl + AlH3 → GeH4 + AlH2Cl", "what": "Exchange of ligands in the gas: Cl on Ge changes places with H on the Al of AlH3.", "about": "One reaction of two uncharged molecules in the gas. The first is a precursor for atomic layer or chemical vapour deposition, a fragment of one or the product of its earlier exchanges, and the other a co-reactant, etchant, by-product or radical that it may meet. Such reactions run where doses overlap, and are only analogues of those on a surface. The reaction was listed by rule, so the same pair may react faster in another way, and its molecules may never have been made. Each is taken as a monomer, though some, such as BH3 and many of Al's, dimerise. Formulas show which atoms are joined, and no multiple bonds.", "method": {"program": "PySCF 2.15.1, in Gaussian basis sets with density fitting. Elements beyond Kr have scalar-relativistic core potentials, and lighter ones no relativity.", "search": "The learned potential OrbMol-v2 searched each molecule's shapes, conformers and spins. It sought the path from random guesses with the bonds half made, and by drawing the free molecules together, and followed each saddle down on both sides. Isomers of one complex are taken to interconvert freely.", "structures": "The lowest few forms of each molecule and the lowest path's saddles were relaxed in ωB97X-D3(BJ), in def2-TZVP with def2-SVP on C and H. So were that path's intermediates, and the reactants' complex and the deepest one where the potential binds them by over 34 kJ/mol, in one whole spin. That functional also gave the harmonic vibrations (by finite differences), the dipoles, the Mayer bond orders and the Hirshfeld charges, whose free atoms are spherical, spin-restricted Hartree–Fock ones.", "energies": "Single points on those structures in def2-TZVPD, with no counterpoise correction. ωB97M-V is the main method, and each molecule has the spin that is lowest in it. Open shells are unrestricted, and so is a singlet saddle, pair's complex or molecule with a partly filled d shell, where ωB97X-D3(BJ) finds that lower. Those states were tested for stability only in that functional, from which the others start. The d⁰ molecules of Cr, Ru and Os were tested too, unless a doubt says otherwise, but are taken as open shells only where all four functionals prefer that by 8 kJ/mol or more, since exact exchange favours it. Other singlet molecules are restricted and untested. r²SCAN has no exact exchange, and usually puts barriers too low. Spin–orbit coupling is left out, but for the levels of free O, OH and halogen atoms, which are from separate first-order PBE0 runs in our DFT code.", "CCSD(T)": "On restricted Hartree–Fock orbitals with a frozen core, in def2-TZVPP, plus MP2's change on going to def2-QZVPP. It isn't extrapolated to a complete basis. Transition metals' outer s and p shells, and the d shells of Ga to Br and In to I, are correlated in these valence bases with no counterpoise correction, which overbinds their saddles and complexes (by up to 26 kJ/mol, or 39%, in a few tests in MP2).", "thermal_terms": "Ideal gases at 1 bar, of rigid rotors with unscaled harmonic vibrations, each in one conformer. The entropy of modes under about 100 cm⁻¹ is damped by Grimme's formula. All the methods share these terms.", "rates": "Transition-state theory from the free reactants over each saddle, with Eckart's tunnelling. That is in series with their meeting, as hard spheres 5 Å across, and with the products' parting, by detailed balance with such a meeting (or for a single product, with its falling apart at kT/h). They're forward rates, in the limit of high pressure, with any complex in a steady state. An error of 10 kJ/mol changes one eightfold at 300 °C. The shared entropies' error can be tenfold too, and isn't in the spread."}, "known_errors": ["Against measurements on small molecules, ωB97M-V missed three of our five marks. Its reaction enthalpies are off by 7 kJ/mol on average (8%) in 27 cases with no transition metal, which passed, and by 20 (24%) in 14 with one, which missed. Its 16 rates of abstraction are off threefold on average, which passed. Its 12 other rates are off twentyfold, and their changes between like cases by 106%, which missed. The worst are its only two of transition metals: Ti(NMe2)4 with NH3 is ten million times too slow, for no known reason, and Fe(CO)4 with H2, which changes spin, 20,000 times too fast. Its 20 activation energies are off by 7 kJ/mol (42%), which missed. In that order CCSD(T), which lacks that Ti case, is off by 6%, 16%, elevenfold, eightfold and 21%. Four more cases have no calculated rate. Nearly all the rates are of silanes and germanes, and none is of Mo, W, Ru, Rh or Ir, nor of an exchange between centres, a silylation, an addition to an oxo or a transfer of O.", "In 47 random cases with a rate, most of them small, a separate search from other random starts gave one over ten times higher in 1 (2%), by 300,000 times, and over ten times lower in 2.", "DFT refines only the potential's lowest saddle for a stage, unless that fails. "], "molecules": {"GeH3Cl": {"spin": "singlet", "reacting_bonds": ["Ge–Cl 2.15 Å, order 1.01"], "charges_e": ["Ge +0.33"], "dipole_D": 2.04, "symmetry_number": 3}, "AlH3": {"spin": "singlet", "reacting_bonds": ["Al–H 1.59 Å, order 0.95"], "charges_e": ["Al +0.49"], "dipole_D": 0.0, "symmetry_number": 6}, "GeH4": {"spin": "singlet", "reacting_bonds": ["Ge–H 1.53 Å, order 0.96"], "charges_e": ["Ge +0.24"], "dipole_D": 0.0, "symmetry_number": 12}, "AlH2Cl": {"spin": "singlet", "reacting_bonds": ["Al–Cl 2.10 Å, order 1.18"], "charges_e": ["Al +0.52"], "dipole_D": 1.3, "symmetry_number": 2}}, "reaction_enthalpy_at_298_K_kJ_mol": {"ωB97M-V": -97.6, "PW6B95-D3(BJ)": -96.9, "PBE0-D3(BJ)": -96.8, "r²SCAN-D4": -102.0, "CCSD(T)": -101.0, "range": "5.2 kJ/mol, 5% of their mean size", "signs": "agree"}, "of_which_zero_point_kJ_mol": 3.0, "reaction_entropy_at_298_K_J_mol_K": -0.8, "ωB97M-V_reaction_free_energy_at_1_bar_kJ_mol": {"100 °C": -97.3, "200 °C": -97.1, "300 °C": -97.0, "400 °C": -96.8}, "paths": [{"whole_spin": "singlet", "tries": 192, "path": "The lowest found. A lower one may exist.", "stages": [{"saddle_between": "the reactants' complex and the products' complex, by descents in DFT", "imaginary_mode_cm-1": "287i", "enthalpy_over_the_free_reactants_at_298_K_kJ_mol": {"ωB97M-V": -3.5, "PW6B95-D3(BJ)": -12.7, "PBE0-D3(BJ)": -15.6, "r²SCAN-D4": -17.8, "CCSD(T)": -0.4, "range": "17.4 kJ/mol, 174% of their mean size", "signs": "too near zero to tell"}, "of_which_zero_point_kJ_mol": 8.7, "entropy_at_298_K_J_mol_K": -132.6, "parting": ["Ge–Cl 2.46 Å, order 0.49", "Al–H 1.66 Å, order 0.52"], "forming": ["Ge–H 1.86 Å, order 0.39", "Al–Cl 2.27 Å, order 0.67"], "other_bonds_between_the_two": ["Ge–Al 3.03 Å, order 0.18"], "charge_on_the_first_reactants_atoms_e": 0.1, "structure_Å": "Cl 0.00 0.00 0.00; Ge 2.21 -0.09 1.08; H 3.14 -1.25 0.70; H 2.86 1.23 1.49; H 1.36 -0.56 2.28; Al 1.32 0.69 -1.71; H 1.38 -0.43 -2.83; H 1.08 2.23 -1.98; H 2.58 0.49 -0.65"}], "lowest_complexes_found": [{"what": "the reactants' complex", "enthalpy_over_the_free_reactants_at_298_K_kJ_mol": {"ωB97M-V": -41.8, "PW6B95-D3(BJ)": -43.8, "PBE0-D3(BJ)": -44.3, "r²SCAN-D4": -44.3, "range": "2.5 kJ/mol, 6% of their mean size", "signs": "agree"}, "entropy_at_298_K_J_mol_K": -117.7, "parting": ["Ge–Cl 2.20 Å, order 0.83", "Al–H 1.60 Å, order 0.91"], "forming": ["Ge–H 2.95 Å, order 0.04", "Al–Cl 2.48 Å, order 0.38"], "charge_on_the_first_reactants_atoms_e": 0.26}]}], "rates": {"°C": [100, 200, 300, 400], "log10_rate_constant_cm3_per_molecule_and_s": {"ωB97M-V": [-12.9, -12.9, -12.8, -12.8], "PW6B95-D3(BJ)": [-11.6, -11.9, -12.0, -12.1], "PBE0-D3(BJ)": [-11.2, -11.5, -11.7, -11.8], "r²SCAN-D4": [-10.9, -11.3, -11.5, -11.7], "CCSD(T)": [-13.3, -13.2, -13.1, -13.0], "range": [2.4, 1.9, 1.6, 1.3]}, "ωB97M-V_log10_chance_per_collision": [-3.6, -3.6, -3.6, -3.6], "ωB97M-V_limited_at_300_°C_by": "a saddle", "ωB97M-V_tunnelling_factor_at_the_highest_saddle": [1.0, 1.0, 1.0, 1.0]}, "doubts": ["Some of these results are doubtful; see the notes after them."], "notes_on_the_results": {"doubts": ["Its highest saddle lies below the free reactants in electronic energy, where transition-state theory overstates the rate. No barrier was sought on the way into the complex before it."]}, "run_times": ["search over shapes, conformers and spins, with the learned potential OrbMol-v2, 4 runs (4 to 5 atoms): 10 to 14 s each on 4 vCPUs (AMD EPYC, Intel Xeon).", "ωB97X-D3(BJ) relaxations and vibrations, and single points in four functionals, in PySCF, 4 runs (4 to 5 atoms): 15 to 82 s each on 4 vCPUs (AMD EPYC).", "search for a reaction's path, with the learned potential OrbMol-v2, 2 runs (9 atoms): 177 to 400 s each on 16 vCPUs (AMD EPYC).", "ωB97X-D3(BJ) saddle search and vibrations, and single points in four functionals, in PySCF (9 atoms): 409 s on 8 vCPUs (AMD EPYC).", "ωB97X-D3(BJ) relaxation of a complex, its vibrations, and single points in four functionals, in PySCF (9 atoms): 191 s on 8 vCPUs (AMD EPYC).", "CCSD(T) in a triple-zeta basis, and MP2 in that and a quadruple-zeta one, in PySCF (9 atoms): 231 s on 8 vCPUs (AMD EPYC).", "CCSD(T) in a triple-zeta basis, and MP2 in that and a quadruple-zeta one, in PySCF, 4 runs (4 to 5 atoms): 7 to 44 s each on 4 vCPUs (AMD EPYC)."]}